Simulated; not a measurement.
{"series": "Diffusion of S in place of Si, with one Si vacancy, along interfaces of NiSi2 (fluorite)", "what_changes": "the liner or cap", "about": "These values are gathered from the members' own records, and the series may have further members that aren't given here. A pair of members is compared in the methods that have both. The methods disagree on it if two put it in opposite orders, each by more than any stated margin, and it's otherwise too close to tell if one is within that margin. Signs are counted likewise. A percentage is null where the mean size is within the margin. Agreement between methods doesn't show that they're right.", "quantities": [{"quantity": "migration barrier in the easiest direction, in eV", "methods_and_checks": ["r²SCAN forms and saddles in the DFT code, from a learned potential's search, with the other methods as single points on those structures, scaled to their own lattices. They're at 0 K, with one defect in a small periodic cell. Each migration barrier counts from the lowest state in its own cell, so an interface that binds the mover can have a higher one than the crystal and still carry more. A migration barrier leaves out the cost of forming the defect. Antisites weren't sought beside a guest, while one of the host's own defects stands for any small group that was found with that atom less or more. Guests weren't tried inside the liner or cap. This sort missed its lab check, of activation energies along wires' interfaces. Differences between liners or caps were off by 0.39 eV, or 128% of their measured size. Real liners and caps are often amorphous, and ours are crystals. "], "members": [{"member": "coincidence interface of Si-terminated NiSi2(111) with N-terminated TiN(111)", "note": "The clean interface already has Si on a site of the crystal's Ni (1.7 Å from the plane) and Ni on a site of the crystal's Si (4.1 Å from the plane). Sites here are named by their atoms in the clean cell. So a guest or vacancy in such an atom's place is really on the other sublattice, and its binding includes that antisite's removal, while the other element in its place restores the crystal's order.", "r²SCAN": 2.05, "PBEsol": 1.89, "RPBE": 1.6}, {"member": "coincidence interface of Si-terminated NiSi2(111) with O-terminated α-quartz SiO2(0001)", "note": "For S in place of Si, with one Si vacancy, at the interface: in its lowest form the two sides have sheared by 0.5 Å, which one defect couldn't do to a wide interface, so its energy depends on the cell's coverage. For S in place of Si, with one Si vacancy, at the interface: the host can rebuild around it into a structure that is 0.14 eV lower in r²SCAN, at the relaxations' settings. That was set aside, so its forms here are only metastable, and a route through rebuilt ones might have a lower top. At the interface a lone Si vacancy's lowest form has antisites in r²SCAN. Those weren't sought systematically beside the guest, so the pair may be only metastable, and its values don't compare with that vacancy's. The clean interface already has Ni on a site of the crystal's Si (4.9 Å from the plane). Sites here are named by their atoms in the clean cell. So a guest or vacancy in such an atom's place is really on the other sublattice, and its binding includes that antisite's removal, while the other element in its place restores the crystal's order.", "r²SCAN": 3.09, "PBEsol": 3.07, "RPBE": 2.63}, {"member": "coincidence interface of Si-terminated NiSi2(111) with Si-terminated 3C-SiC(111)", "r²SCAN": 2.46, "PBEsol": 2.1, "RPBE": 2.12}, {"member": "coincidence interface of Si-terminated NiSi2(111) with Ta-terminated WC-type TaN(0001)", "note": "For S in place of Si, with one Si vacancy, at the interface: at its highest point in either direction the two sides have sheared by 0.4 Å, which one defect couldn't do to a wide interface, so that barrier may depend on the cell's width.", "r²SCAN": 2.41, "PBEsol": 2.32, "RPBE": 1.98}, {"member": "coincidence interface of Si-terminated NiSi2(111) with Ti-terminated TiN(111)", "r²SCAN": 2.29, "PBEsol": 2.14, "RPBE": 1.87}], "agreement": {"margin": 0.05, "all methods": {"on_each_member's_sign": {"agree": 5, "disagree": 0}, "on_each_pair's_order": {"agree": 8, "disagree": 1, "too_close_to_tell": 1}}, "PBEsol against r²SCAN": {"on_each_member's_sign": {"agree": 5, "disagree": 0}, "on_each_pair's_order": {"agree": 8, "disagree": 0, "too_close_to_tell": 2}, "mean_difference": -0.156, "mean_absolute_difference_as_percent_of_the_mean_size": 6.3, "mean_absolute_difference_in_changes_between_members_as_percent_of_their_mean_size": 33.3}, "RPBE against r²SCAN": {"on_each_member's_sign": {"agree": 5, "disagree": 0}, "on_each_pair's_order": {"agree": 9, "disagree": 0, "too_close_to_tell": 1}, "mean_difference": -0.42, "mean_absolute_difference_as_percent_of_the_mean_size": 17.1, "mean_absolute_difference_in_changes_between_members_as_percent_of_their_mean_size": 12.0}}}, {"quantity": "segregation energy of the lowest state, in eV (negative where it's bound)"}, {"quantity": "migration barrier in the easiest direction less the perfect crystal's, in eV", "methods_and_checks": ["r²SCAN forms and saddles in the DFT code, from a learned potential's search, with the other methods as single points on those structures, scaled to their own lattices. They're at 0 K, with one defect in a small periodic cell. Each migration barrier counts from the lowest state in its own cell, so an interface that binds the mover can have a higher one than the crystal and still carry more. A migration barrier leaves out the cost of forming the defect. Antisites weren't sought beside a guest, while one of the host's own defects stands for any small group that was found with that atom less or more. Guests weren't tried inside the liner or cap. This sort missed its lab check, of activation energies along wires' interfaces. Differences between liners or caps were off by 0.39 eV, or 128% of their measured size. Real liners and caps are often amorphous, and ours are crystals. "], "members": [{"member": "coincidence interface of Si-terminated NiSi2(111) with N-terminated TiN(111)", "note": "The clean interface already has Si on a site of the crystal's Ni (1.7 Å from the plane) and Ni on a site of the crystal's Si (4.1 Å from the plane). Sites here are named by their atoms in the clean cell. So a guest or vacancy in such an atom's place is really on the other sublattice, and its binding includes that antisite's removal, while the other element in its place restores the crystal's order.", "r²SCAN": 0.49, "PBEsol": 0.49, "RPBE": 0.24}, {"member": "coincidence interface of Si-terminated NiSi2(111) with O-terminated α-quartz SiO2(0001)", "note": "For S in place of Si, with one Si vacancy, at the interface: in its lowest form the two sides have sheared by 0.5 Å, which one defect couldn't do to a wide interface, so its energy depends on the cell's coverage. For S in place of Si, with one Si vacancy, at the interface: the host can rebuild around it into a structure that is 0.14 eV lower in r²SCAN, at the relaxations' settings. That was set aside, so its forms here are only metastable, and a route through rebuilt ones might have a lower top. At the interface a lone Si vacancy's lowest form has antisites in r²SCAN. Those weren't sought systematically beside the guest, so the pair may be only metastable, and its values don't compare with that vacancy's. The clean interface already has Ni on a site of the crystal's Si (4.9 Å from the plane). Sites here are named by their atoms in the clean cell. So a guest or vacancy in such an atom's place is really on the other sublattice, and its binding includes that antisite's removal, while the other element in its place restores the crystal's order.", "r²SCAN": 1.53, "PBEsol": 1.67, "RPBE": 1.26}, {"member": "coincidence interface of Si-terminated NiSi2(111) with Si-terminated 3C-SiC(111)", "r²SCAN": 0.9, "PBEsol": 0.7, "RPBE": 0.76}, {"member": "coincidence interface of Si-terminated NiSi2(111) with Ta-terminated WC-type TaN(0001)", "note": "For S in place of Si, with one Si vacancy, at the interface: at its highest point in either direction the two sides have sheared by 0.4 Å, which one defect couldn't do to a wide interface, so that barrier may depend on the cell's width.", "r²SCAN": 0.85, "PBEsol": 0.92, "RPBE": 0.61}, {"member": "coincidence interface of Si-terminated NiSi2(111) with Ti-terminated TiN(111)", "r²SCAN": 0.74, "PBEsol": 0.74, "RPBE": 0.51}], "agreement": {"margin": 0.05, "all methods": {"on_each_member's_sign": {"agree": 5, "disagree": 0}, "on_each_pair's_order": {"agree": 8, "disagree": 1, "too_close_to_tell": 1}}, "PBEsol against r²SCAN": {"on_each_member's_sign": {"agree": 5, "disagree": 0}, "on_each_pair's_order": {"agree": 8, "disagree": 0, "too_close_to_tell": 2}, "mean_difference": 0.002, "mean_absolute_difference_as_percent_of_the_mean_size": 9.1, "mean_absolute_difference_in_changes_between_members_as_percent_of_their_mean_size": 33.5}, "RPBE against r²SCAN": {"on_each_member's_sign": {"agree": 5, "disagree": 0}, "on_each_pair's_order": {"agree": 9, "disagree": 0, "too_close_to_tell": 1}, "mean_difference": -0.226, "mean_absolute_difference_as_percent_of_the_mean_size": 25.1, "mean_absolute_difference_in_changes_between_members_as_percent_of_their_mean_size": 12.5}}}, {"quantity": "activation energy of that mover's dilute flux in the easiest direction less the perfect crystal's, in eV (with the segregation energy counted)", "methods_and_checks": ["r²SCAN forms and saddles in the DFT code, from a learned potential's search, with the other methods as single points on those structures, scaled to their own lattices. They're at 0 K, with one defect in a small periodic cell. Each migration barrier counts from the lowest state in its own cell, so an interface that binds the mover can have a higher one than the crystal and still carry more. A migration barrier leaves out the cost of forming the defect. Antisites weren't sought beside a guest, while one of the host's own defects stands for any small group that was found with that atom less or more. Guests weren't tried inside the liner or cap. This sort missed its lab check, of activation energies along wires' interfaces. Differences between liners or caps were off by 0.39 eV, or 128% of their measured size. Real liners and caps are often amorphous, and ours are crystals. "], "members": [{"member": "coincidence interface of Si-terminated NiSi2(111) with N-terminated TiN(111)", "note": "The clean interface already has Si on a site of the crystal's Ni (1.7 Å from the plane) and Ni on a site of the crystal's Si (4.1 Å from the plane). Sites here are named by their atoms in the clean cell. So a guest or vacancy in such an atom's place is really on the other sublattice, and its binding includes that antisite's removal, while the other element in its place restores the crystal's order.", "r²SCAN": -0.11, "PBEsol": -0.14, "RPBE": -0.39}, {"member": "coincidence interface of Si-terminated NiSi2(111) with O-terminated α-quartz SiO2(0001)", "note": "For S in place of Si, with one Si vacancy, at the interface: in its lowest form the two sides have sheared by 0.5 Å, which one defect couldn't do to a wide interface, so its energy depends on the cell's coverage. For S in place of Si, with one Si vacancy, at the interface: the host can rebuild around it into a structure that is 0.14 eV lower in r²SCAN, at the relaxations' settings. That was set aside, so its forms here are only metastable, and a route through rebuilt ones might have a lower top. At the interface a lone Si vacancy's lowest form has antisites in r²SCAN. Those weren't sought systematically beside the guest, so the pair may be only metastable, and its values don't compare with that vacancy's. The clean interface already has Ni on a site of the crystal's Si (4.9 Å from the plane). Sites here are named by their atoms in the clean cell. So a guest or vacancy in such an atom's place is really on the other sublattice, and its binding includes that antisite's removal, while the other element in its place restores the crystal's order.", "r²SCAN": 0.29, "PBEsol": 0.3, "RPBE": 0.0}, {"member": "coincidence interface of Si-terminated NiSi2(111) with Si-terminated 3C-SiC(111)", "r²SCAN": 0.15, "PBEsol": 0.02, "RPBE": -0.15}, {"member": "coincidence interface of Si-terminated NiSi2(111) with Ta-terminated WC-type TaN(0001)", "note": "For S in place of Si, with one Si vacancy, at the interface: at its highest point in either direction the two sides have sheared by 0.4 Å, which one defect couldn't do to a wide interface, so that barrier may depend on the cell's width.", "r²SCAN": -0.19, "PBEsol": -0.1, "RPBE": -0.45}, {"member": "coincidence interface of Si-terminated NiSi2(111) with Ti-terminated TiN(111)", "r²SCAN": -0.44, "PBEsol": -0.34, "RPBE": -0.62}], "agreement": {"margin": 0.05, "all methods": {"on_each_member's_sign": {"agree": 3, "disagree": 1, "too_close_to_tell": 1}, "on_each_pair's_order": {"agree": 9, "disagree": 0, "too_close_to_tell": 1}}, "PBEsol against r²SCAN": {"on_each_member's_sign": {"agree": 4, "disagree": 0, "too_close_to_tell": 1}, "on_each_pair's_order": {"agree": 9, "disagree": 0, "too_close_to_tell": 1}, "mean_difference": 0.008, "mean_absolute_difference_as_percent_of_the_mean_size": 30.5, "mean_absolute_difference_in_changes_between_members_as_percent_of_their_mean_size": 32.2}, "RPBE against r²SCAN": {"on_each_member's_sign": {"agree": 3, "disagree": 1, "too_close_to_tell": 1}, "on_each_pair's_order": {"agree": 10, "disagree": 0}, "mean_difference": -0.262, "mean_absolute_difference_as_percent_of_the_mean_size": 111.0, "mean_absolute_difference_in_changes_between_members_as_percent_of_their_mean_size": 15.0}}}]}